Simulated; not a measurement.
{"title": "Native point defects in CuAl", "crystal": {"formula": "CuAl", "structure": "space group C2/m", "space group": "C2/m (12)", "r²SCAN conventional cell's edges in Å, and its angles": [11.975, 4.066, 6.854, 90.0, 124.883, 90.0]}, "method": "Plane-wave PAW DFT in our DFT code, in a periodic cell of 100 sites, at the perfect crystal's lattice at 0 K, with no spin–orbit coupling or zero-point energy. The learned potential PET-MAD proposed the starting structures, and gives none of the values. Structures and vibrations are r²SCAN's, without spin, with 0.25 eV of Gaussian smearing and k-points about 0.26 Å⁻¹ apart. Energies are single points on an interpolated mesh that is three times as fine, extrapolated from 0.15 eV of smearing to none, each with a search for lower electronic and magnetic states at 0.34 Å⁻¹. PBEsol and RPBE take those structures, scaled to their own volumes of the crystal. The smooth cutoff's middle is 450 eV in r²SCAN and 360 eV in the others. Each energy is corrected to zero pressure, by r²SCAN's stress and bulk modulus. The vibrations of 12 higher forms were run separately, in 102 minutes on an H100, and aren't among its listed runs.", "lab_check": "This method missed its lab check. The main method differed from the measured values of 12 energies of vacancies' formation and migration by 12% on average; 5 elements' activation energies of self-diffusion by 3% on average; 5 elements' diffusion coefficients at high temperatures by a factor of 6.9 on average (all too low); 7 tracers' activation energies in compounds by 27% on average (5 too high); and 4 tracers' diffusion coefficients in compounds by a factor of 110 on average (all too low). Those are in Al, Co, Cu, Mo, MoSi2, Ni2Si, Ni3Al, NiAl, TiAl and W, and we found no firm value for Ru, Rh or Ir. Only the compounds' tracers were outside our limits. Compounds were taken as exactly stoichiometric, though a slight excess of one element can move their energies by more than these misses.", "our_tests": "In r²SCAN, in five or six crystals of high symmetry, cells of over twice the size moved 24 single defects' formation energies by 2% on average (0.13 eV at most), and 10 vacancies' barriers by 2% (0.08 eV). One of those cells' 9 searches for an interstitial missed its lowest form, by 0.2 eV. Denser k-points moved such energies by under 1% on average, and prefactors by up to threefold. A second search, on another potential, repeated 20 of 20 defects' barriers, and VASP's single points differed on 13 by under 1% on average (0.04 eV at most). A search can still miss a lower form or route. ", "about": "Defects are dilute and in equilibrium, which a real film may be far from at 400 °C or less. All methods take their entropies from r²SCAN's classical harmonic vibrations, with any under 1.0 THz raised to that, and with an even thermal expansion to first order. Electrons' and spins' entropies are left out. A compound's formation energies are effective ones: the slope of the Arrhenius plot of a defect's number at 300 °C, at a fixed composition, which is about zero for the defect that holds an excess. An excess of either element is held in solution, though a real crystal may shed it as another phase. Lengths are in Å, volumes in Å³, charges in e and moments in μB. Bader charges are rough, and are left out where the program found their basins unstable.", "search": "Each unlike site's vacancy or antisite was shaken, and an extra atom was tried in the holes and as dumbbells. DFT relaxed the lowest few of each. A compound's vacancy may fall lower by taking in an atom of the other element, which isn't sought here.", "supercell": [[2.0673, 10.164, 5.6228], [-2.0673, 10.164, -5.6228], [-11.975, 0.0, -0.0005]], "perfect crystal, in r²SCAN": {"Al": {"mean Bader charge": 1.52, "mean Bader volume": 8.84}, "Cu": {"mean Bader charge": -1.52, "mean Bader volume": 18.56}}, "sets of far-apart defects that keep the composition, eV": {"the vacancies of one formula unit": {"r²SCAN": 1.41, "PBEsol": 1.4, "RPBE": 1.14}, "one antisite of each kind": {"r²SCAN": 0.89, "PBEsol": 0.91, "RPBE": 0.78}, "Cu's vacancy and interstitial": {"r²SCAN": 0.93, "PBEsol": 0.92, "RPBE": 0.8}, "Al's vacancy and interstitial": {"r²SCAN": 2.55, "PBEsol": 2.57, "RPBE": 2.16}}, "defects": [{"defect": "Al vacancy", "stoichiometric": {"effective formation energy, eV": {"r²SCAN": 1.0, "PBEsol": 1.02, "RPBE": 0.82}, "log10 of its share of the sites at 400 °C": {"r²SCAN": -8.2, "PBEsol": -8.3, "RPBE": -6.8}}, "0.2 at.% more Al": {"effective formation energy, eV": {"r²SCAN": 1.26, "PBEsol": 1.31, "RPBE": 1.07}, "log10 of its share of the sites at 400 °C": {"r²SCAN": -8.7, "PBEsol": -8.9, "RPBE": -7.1}}, "0.2 at.% more Cu": {"effective formation energy, eV": {"r²SCAN": 0.78, "PBEsol": 0.82, "RPBE": 0.64}, "log10 of its share of the sites at 400 °C": {"r²SCAN": -7.6, "PBEsol": -7.8, "RPBE": -6.5}}, "r²SCAN relaxation volume": -6.4, "in r²SCAN": {"parts": [{"part": "Al vacancy", "site's multiplicity and symmetry": "2, 2/m", "neighbours": {"Cu": "2 at 2.30, 4 at 2.55", "Al": "2 at 2.75, 4 at 2.79"}, "neighbours in the perfect cell": {"Cu": "2 at 2.38, 4 at 2.55", "Al": "6 at 2.88"}, "neighbours' mean Bader charges": {"Cu": -1.35, "Al": 1.52}}]}, "structure": {"elements, in order": "Al49Cu50", "positions": [[-7.9732, 8.1313, -3.0544], [-12.0563, 8.1309, -2.5688], [-7.4256, 8.1311, -0.0323], [-10.5367, 18.295, 0.0315], [-1.9604, 14.237, 2.8115], [-5.9164, 14.2506, 2.6016], [-9.9793, 14.2519, 3.0204], [-7.4292, 4.0673, -0.0291], [-10.5336, 14.2314, 0.0281], [-10.0151, 6.1048, -2.812], [-2.0558, 6.1705, -3.0366], [-5.9991, 6.1701, -2.587], [-1.469, 6.1147, -0.0633], [-4.5184, 16.2784, 0.0624], [-1.96, 10.1638, 2.8115], [-5.934, 10.1663, 2.5846], [-9.9611, 10.1661, 3.0377], [-5.365, 10.1614, 5.6009], [-10.5299, 10.1615, 0.0213], [-7.9477, 12.2029, 2.8111], [0.0533, 12.2019, 2.5936], [-3.9736, 12.2021, 3.0292], [-1.4511, 2.0275, -0.0094], [-4.5366, 12.1913, 0.0094], [-1.9601, 6.0985, 2.8114], [-5.9339, 6.0963, 2.5843], [-9.9613, 6.0961, 3.0373], [-7.4324, 16.2648, -0.0224], [-10.5301, 6.1009, 0.0213], [-7.9474, 8.1313, 2.8109], [0.0711, 8.1315, 2.6197], [-3.9912, 8.1312, 3.0031], [-1.4886, 18.2952, 0.1022], [-4.4986, 8.1313, -0.1012], [-4.0276, 12.189, -2.8112], [-7.9836, 12.1751, -3.0212], [-12.046, 12.1753, -2.6018], [-7.4289, 12.1949, -0.0289], [-10.5336, 2.0311, 0.0285], [-10.0148, 14.2236, -2.8119], [-2.014, 14.2238, -3.0292], [-6.0408, 14.2244, -2.5939], [-1.4508, 14.2345, -0.0099], [-4.5366, 4.0707, 0.0098], [-10.0146, 10.1572, -2.8117], [-2.0547, 10.0919, -3.0359], [-6.0, 10.0919, -2.587], [-1.4695, 10.1477, -0.063], [-6.5852, 10.1476, -5.5597], [-5.9851, 18.2952, -0.0102], [-5.8255, 8.1307, -4.2502], [-2.2292, 8.1309, -1.3721], [-9.7682, 8.1311, -1.2824], [-10.2614, 8.1309, -4.3411], [-5.9834, 14.2328, 0.0015], [-3.841, 14.2087, 1.3411], [-2.147, 4.0446, -1.3416], [-9.7841, 4.0635, -1.284], [-8.1786, 14.2275, 1.2833], [-0.0119, 16.2737, 0.0159], [-9.8369, 16.2609, 1.356], [-8.1257, 6.0968, -1.3574], [-3.7812, 6.0828, -1.3086], [-2.2067, 16.2461, 1.3079], [-5.9754, 10.1525, -0.0168], [-3.841, 10.1507, 1.3344], [-0.079, 10.1505, 4.2886], [-7.7152, 10.1636, 4.3471], [-8.1799, 10.1636, 1.2752], [-0.004, 12.1933, -0.0017], [-9.8289, 12.1937, 1.3463], [-6.0665, 12.1935, 4.2761], [-1.7244, 12.1801, 4.3443], [-2.196, 12.18, 1.2786], [-5.9757, 6.1094, -0.0166], [-3.8409, 6.112, 1.3341], [-2.1464, 16.276, -1.3343], [-9.7826, 16.2628, -1.2764], [-8.1798, 6.0989, 1.275], [-0.0023, 8.1313, 0.0104], [-9.8292, 8.1312, 1.3484], [-6.0659, 8.1313, 4.2738], [-1.7322, 8.1311, 4.3307], [-2.1878, 8.1312, 1.2924], [-5.9833, 2.0294, 0.0018], [-5.9081, 12.2176, -4.2813], [-2.1466, 12.2175, -1.3413], [-9.7839, 12.199, -1.2841], [-10.246, 12.1989, -4.3393], [-0.0043, 4.0692, -0.0018], [-9.8288, 4.069, 1.3464], [-8.1336, 14.2328, -1.347], [-3.7916, 14.246, -1.2787], [-2.196, 4.0822, 1.2783], [-0.0117, -0.0112, 0.0165], [-11.9037, 10.1653, -4.2664], [-8.1259, 10.1655, -1.3565], [-3.7809, 10.1793, -1.309], [-4.2735, 10.1794, -4.3135]]}}, {"defect": "Al vacancy", "stoichiometric": {"effective formation energy, eV": {"r²SCAN": 1.41, "PBEsol": 1.46, "RPBE": 1.19}, "log10 of its share of the sites at 400 °C": {"r²SCAN": -10.6, "PBEsol": -10.9, "RPBE": -8.9}}, "0.2 at.% more Al": {"effective formation energy, eV": {"r²SCAN": 1.67, "PBEsol": 1.76, "RPBE": 1.44}, "log10 of its share of the sites at 400 °C": {"r²SCAN": -11.2, "PBEsol": -11.5, "RPBE": -9.2}}, "0.2 at.% more Cu": {"effective formation energy, eV": {"r²SCAN": 1.19, "PBEsol": 1.26, "RPBE": 1.01}, "log10 of its share of the sites at 400 °C": {"r²SCAN": -10.1, "PBEsol": -10.5, "RPBE": -8.6}}, "r²SCAN relaxation volume": -3.6, "in r²SCAN": {"parts": [{"part": "Al vacancy", "site's multiplicity and symmetry": "4, m", "neighbours": {"Cu": "1 at 2.42, 1 at 2.45, 1 at 2.61, 1 at 2.68, 2 at 2.74", "Al": "4 at 2.73, 1 at 2.96"}, "neighbours in the perfect cell": {"Cu": "1 at 2.43, 1 at 2.49, 2 at 2.60, 2 at 2.64", "Al": "2 at 2.85, 2 at 2.87, 1 at 3.05"}, "neighbours' mean Bader charges": {"Cu": -1.45, "Al": 1.45}}]}}, {"defect": "Al vacancy", "stoichiometric": {"effective formation energy, eV": {"r²SCAN": 1.64, "PBEsol": 1.71, "RPBE": 1.35}, "log10 of its share of the sites at 400 °C": {"r²SCAN": -12.3, "PBEsol": -12.8, "RPBE": -10.2}}, "0.2 at.% more Al": {"effective formation energy, eV": {"r²SCAN": 1.9, "PBEsol": 2.0, "RPBE": 1.61}, "log10 of its share of the sites at 400 °C": {"r²SCAN": -12.9, "PBEsol": -13.4, "RPBE": -10.5}}, "0.2 at.% more Cu": {"effective formation energy, eV": {"r²SCAN": 1.42, "PBEsol": 1.5, "RPBE": 1.18}, "log10 of its share of the sites at 400 °C": {"r²SCAN": -11.8, "PBEsol": -12.3, "RPBE": -9.9}}, "r²SCAN relaxation volume": -4.0, "in r²SCAN": {"parts": [{"part": "Al vacancy", "site's multiplicity and symmetry": "4, m", "neighbours": {"Cu": "4 at 2.49, 2 at 2.50, 1 at 2.67, 1 at 2.75", "Al": "1 at 2.73, 1 at 2.91, 1 at 2.99"}, "neighbours in the perfect cell": {"Cu": "2 at 2.50, 4 at 2.53, 1 at 2.66, 1 at 2.76", "Al": "1 at 2.88, 1 at 2.90, 1 at 3.05"}, "neighbours' mean Bader charges": {"Cu": -1.31, "Al": 1.49}}]}}, {"defect": "Cu vacancy", "stoichiometric": {"effective formation energy, eV": {"r²SCAN": 0.41, "PBEsol": 0.38, "RPBE": 0.32}, "log10 of its share of the sites at 400 °C": {"r²SCAN": -3.7, "PBEsol": -3.5, "RPBE": -3.0}}, "0.2 at.% more Al": {"effective formation energy, eV": {"r²SCAN": 0.15, "PBEsol": 0.08, "RPBE": 0.07}, "log10 of its share of the sites at 400 °C": {"r²SCAN": -3.1, "PBEsol": -2.8, "RPBE": -2.7}}, "0.2 at.% more Cu": {"effective formation energy, eV": {"r²SCAN": 0.63, "PBEsol": 0.58, "RPBE": 0.5}, "log10 of its share of the sites at 400 °C": {"r²SCAN": -4.2, "PBEsol": -3.9, "RPBE": -3.3}}, "r²SCAN relaxation volume": -4.1, "in r²SCAN": {"parts": [{"part": "Cu vacancy", "site's multiplicity and symmetry": "4, m", "neighbours": {"Al": "1 at 2.38, 2 at 2.40, 3 at 2.52, 1 at 2.57", "Cu": "1 at 2.55, 2 at 2.64, 1 at 2.65, 1 at 3.08"}, "neighbours in the perfect cell": {"Al": "1 at 2.49, 2 at 2.53, 2 at 2.55, 1 at 2.61, 1 at 2.66", "Cu": "1 at 2.54, 2 at 2.62, 1 at 2.63, 1 at 3.10"}, "neighbours' mean Bader charges": {"Al": 1.42, "Cu": -1.85}}]}, "structure": {"elements, in order": "Al50Cu49", "positions": [[-4.0413, 8.1313, -2.8055], [-8.0622, 8.1311, -2.9313], [-11.9747, 8.1319, -2.5223], [-7.513, 8.1311, -0.0777], [-10.5273, 18.2954, 0.0316], [-1.9516, 14.2296, 2.8111], [-5.9235, 14.2138, 2.5923], [-9.9629, 14.2286, 3.0221], [-7.4372, 4.06, -0.023], [-10.5208, 14.2191, 0.0223], [-9.9966, 6.1347, -2.8112], [-2.0102, 6.1131, -3.0266], [-6.0449, 6.0976, -2.5969], [-1.434, 6.1074, -0.0223], [-4.5428, 16.265, 0.0329], [-1.9609, 10.1582, 2.8125], [-5.9446, 10.1616, 2.5879], [-9.965, 10.1538, 3.0255], [-5.372, 10.1647, 5.5938], [-10.4768, 10.0807, -0.0665], [-7.9572, 12.1895, 2.8032], [0.0614, 12.1951, 2.5914], [-3.9758, 12.193, 3.0253], [-1.4374, 2.0399, -0.0245], [-4.5362, 12.1959, 0.0223], [-1.9608, 6.1042, 2.8128], [-5.9445, 6.1007, 2.5885], [-9.9646, 6.1087, 3.0263], [-7.4391, 16.2616, -0.029], [-10.4757, 6.1819, -0.0671], [-7.9512, 8.1312, 2.807], [0.0467, 8.1312, 2.601], [-3.9804, 8.1315, 3.0355], [-1.4519, 18.2953, -0.0116], [-4.5587, 8.1313, 0.0296], [-4.019, 12.1967, -2.8118], [-7.991, 12.2126, -3.0304], [-12.0303, 12.1976, -2.6009], [-7.4372, 12.2024, -0.023], [-10.5208, 2.0435, 0.022], [-10.0246, 14.237, -2.819], [-2.0056, 14.2315, -3.031], [-6.0431, 14.2331, -2.5971], [-1.4373, 14.2227, -0.0242], [-4.5361, 4.0664, 0.0223], [-9.9967, 10.1278, -2.8108], [-2.0103, 10.1493, -3.0272], [-6.0452, 10.1647, -2.5971], [-1.434, 10.1549, -0.023], [-6.61, 10.1613, -5.5903], [-5.9904, 18.2951, 0.0095], [-5.9437, 8.1312, -4.2467], [-2.1461, 8.1312, -1.3484], [-10.2498, 8.1313, -4.3241], [-5.986, 14.2285, -0.0029], [-3.8338, 14.2273, 1.343], [-2.1362, 4.073, -1.346], [-9.7805, 4.0827, -1.2951], [-8.1792, 14.239, 1.2917], [0.0031, 16.2606, 0.0047], [-9.8253, 16.2623, 1.3574], [-8.1239, 6.079, -1.3605], [-3.7898, 6.1012, -1.2764], [-2.1962, 16.2606, 1.2839], [-5.9942, 10.162, 0.0007], [-3.8478, 10.1653, 1.3518], [-0.0791, 10.165, 4.2782], [-7.7127, 10.1678, 4.3452], [-8.2023, 10.1495, 1.2532], [0.0121, 12.177, -0.0015], [-9.8338, 12.1764, 1.3331], [-6.0706, 12.195, 4.27], [-1.7196, 12.1928, 4.3398], [-2.1908, 12.1901, 1.2821], [-5.9942, 6.1002, 0.001], [-3.8476, 6.0972, 1.3521], [-2.1461, 16.2614, -1.3443], [-9.7798, 16.2588, -1.277], [-8.2021, 6.1129, 1.2535], [0.0061, 8.1308, 0.0144], [-9.8473, 8.1311, 1.3699], [-6.0742, 8.1311, 4.2882], [-1.7241, 8.1311, 4.356], [-2.211, 8.1313, 1.2771], [-5.9861, 2.0338, -0.003], [-5.9014, 12.1989, -4.2798], [-2.1364, 12.1896, -1.3462], [-9.7805, 12.18, -1.295], [-10.2465, 12.1876, -4.3313], [0.0124, 4.0856, -0.0011], [-9.8336, 4.0863, 1.3332], [-8.1379, 14.2316, -1.3525], [-3.7868, 14.2336, -1.2829], [-2.1908, 4.0722, 1.2823], [0.0031, 0.002, 0.0038], [-11.8926, 10.1644, -4.2657], [-8.1246, 10.1832, -1.3601], [-3.7902, 10.1614, -1.277], [-4.2634, 10.166, -4.3392]]}}, {"defect": "Cu vacancy", "stoichiometric": {"effective formation energy, eV": {"r²SCAN": 0.6, "PBEsol": 0.51, "RPBE": 0.46}, "log10 of its share of the sites at 400 °C": {"r²SCAN": -4.8, "PBEsol": -4.1, "RPBE": -3.7}}, "0.2 at.% more Al": {"effective formation energy, eV": {"r²SCAN": 0.34, "PBEsol": 0.21, "RPBE": 0.21}, "log10 of its share of the sites at 400 °C": {"r²SCAN": -4.2, "PBEsol": -3.5, "RPBE": -3.4}}, "0.2 at.% more Cu": {"effective formation energy, eV": {"r²SCAN": 0.82, "PBEsol": 0.71, "RPBE": 0.64}, "log10 of its share of the sites at 400 °C": {"r²SCAN": -5.3, "PBEsol": -4.5, "RPBE": -4.0}}, "r²SCAN relaxation volume": -5.3, "in r²SCAN": {"parts": [{"part": "Cu vacancy", "site's multiplicity and symmetry": "4, m", "neighbours": {"Al": "1 at 2.16, 1 at 2.24, 2 at 2.38, 3 at 2.70", "Cu": "1 at 2.53, 2 at 2.64, 1 at 2.67"}, "neighbours in the perfect cell": {"Al": "1 at 2.38, 1 at 2.43, 2 at 2.52, 2 at 2.64, 1 at 2.76", "Cu": "1 at 2.54, 2 at 2.62, 1 at 2.63"}, "neighbours' mean Bader charges": {"Al": 1.31, "Cu": -1.64}}]}}, {"defect": "Cu vacancy", "stoichiometric": {"effective formation energy, eV": {"r²SCAN": 0.74, "PBEsol": 0.65, "RPBE": 0.58}, "log10 of its share of the sites at 400 °C": {"r²SCAN": -6.0, "PBEsol": -5.3, "RPBE": -4.8}}, "0.2 at.% more Al": {"effective formation energy, eV": {"r²SCAN": 0.48, "PBEsol": 0.35, "RPBE": 0.33}, "log10 of its share of the sites at 400 °C": {"r²SCAN": -5.4, "PBEsol": -4.7, "RPBE": -4.5}}, "0.2 at.% more Cu": {"effective formation energy, eV": {"r²SCAN": 0.96, "PBEsol": 0.85, "RPBE": 0.76}, "log10 of its share of the sites at 400 °C": {"r²SCAN": -6.5, "PBEsol": -5.7, "RPBE": -5.1}}, "r²SCAN relaxation volume": -4.8, "in r²SCAN": {"parts": [{"part": "Cu vacancy", "site's multiplicity and symmetry": "2, 2/m", "neighbours": {"Al": "4 at 2.40, 2 at 2.47", "Cu": "4 at 2.55"}, "neighbours in the perfect cell": {"Al": "4 at 2.50, 2 at 2.60", "Cu": "4 at 2.54"}, "neighbours' mean Bader charges": {"Al": 1.38, "Cu": -1.94}}]}}, {"defect": "Al on Cu's site", "stoichiometric": {"effective formation energy, eV": {"r²SCAN": 0.47, "PBEsol": 0.51, "RPBE": 0.43}, "log10 of its share of the sites at 400 °C": {"r²SCAN": -4.1, "PBEsol": -4.4, "RPBE": -3.8}}, "0.2 at.% more Al": {"effective formation energy, eV": {"r²SCAN": -0.05, "PBEsol": -0.08, "RPBE": -0.08}, "log10 of its share of the sites at 400 °C": {"r²SCAN": -3.0, "PBEsol": -3.2, "RPBE": -3.2}}, "0.2 at.% more Cu": {"effective formation energy, eV": {"r²SCAN": 0.91, "PBEsol": 0.92, "RPBE": 0.78}, "log10 of its share of the sites at 400 °C": {"r²SCAN": -5.2, "PBEsol": -5.3, "RPBE": -4.4}}, "r²SCAN relaxation volume": 6.7, "in r²SCAN": {"parts": [{"part": "Al on Cu's site", "site's multiplicity and symmetry": "2, 2/m", "neighbours": {"Cu": "4 at 2.50", "Al": "4 at 2.61, 2 at 2.74"}}]}, "structure": {"elements, in order": "Al51Cu49", "positions": [[-4.0286, 8.1312, -2.8232], [-7.9735, 8.1312, -2.8848], [-12.0243, 8.1314, -2.5938], [-7.4353, 8.1313, 0.0088], [-10.5219, 18.2952, 0.0314], [-1.9465, 14.232, 2.798], [-5.9327, 14.2287, 2.5996], [-9.9691, 14.2355, 3.0326], [-7.435, 4.0697, -0.0099], [-10.5265, 14.2315, 0.0287], [-10.0065, 6.1057, -2.8032], [-2.0036, 6.1061, -3.0268], [-6.0501, 6.0757, -2.5973], [-1.4451, 6.0967, -0.036], [-4.4604, 16.1835, 0.0158], [-1.9688, 10.1566, 2.8033], [-5.9248, 10.1869, 2.5973], [-9.9719, 10.1566, 3.0264], [-5.447, 10.2429, 5.6064], [-10.5301, 10.1657, 0.0354], [-7.9612, 12.1946, 2.8239], [0.0616, 12.1909, 2.5895], [-3.9749, 12.1984, 3.022], [-1.4487, 2.0308, -0.0297], [-4.5393, 12.1928, 0.0094], [-1.9685, 6.1057, 2.8029], [-5.9249, 6.0751, 2.5974], [-9.9719, 6.1058, 3.0265], [-7.5148, 16.1835, -0.0161], [-10.53, 6.0968, 0.0355], [-7.9466, 8.1314, 2.8229], [0.0486, 8.1312, 2.5937], [-4.002, 8.1313, 2.8854], [-1.4538, 18.2951, -0.0321], [-4.5401, 8.1313, -0.0095], [-4.0138, 12.1942, -2.8248], [-8.0, 12.198, -3.0232], [-12.0363, 12.1907, -2.5903], [-7.435, 12.1929, -0.0101], [-10.5264, 2.0309, 0.0286], [-10.0286, 14.2319, -2.7987], [-2.0056, 14.2353, -3.0333], [-6.0422, 14.228, -2.6008], [-1.4485, 14.2314, -0.0295], [-4.5394, 4.0696, 0.0095], [-10.0062, 10.1568, -2.8035], [-2.0036, 10.1563, -3.027], [-6.0503, 10.1865, -2.5974], [-1.4451, 10.1656, -0.0358], [-6.5281, 10.2426, -5.6067], [-5.9878, 18.2949, 0.0004], [-5.9549, 8.131, -4.2695], [-2.1433, 8.1311, -1.3622], [-9.795, 8.1313, -1.2454], [-10.2047, 8.1312, -4.3341], [-5.9873, 14.2237, -0.0006], [-3.8414, 14.2031, 1.3587], [-2.144, 4.0665, -1.3511], [-9.7817, 4.0671, -1.2813], [-8.1872, 14.2077, 1.3084], [-0.0001, 16.2657, 0.0003], [-9.8249, 16.2669, 1.3563], [-8.1335, 6.0935, -1.3276], [-3.7951, 6.1002, -1.3008], [-2.1913, 16.2676, 1.2919], [-5.9874, 10.1656, -0.0002], [-3.8415, 10.169, 1.3277], [-0.0831, 10.1592, 4.2661], [-7.7168, 10.159, 4.3303], [-8.1799, 10.1622, 1.3006], [0.0001, 12.1954, -0.0001], [-9.8308, 12.1961, 1.3498], [-6.066, 12.2233, 4.2631], [-1.7203, 12.2185, 4.3133], [-2.1927, 12.1952, 1.2807], [-5.9873, 6.097, -0.0002], [-3.8416, 6.0934, 1.3279], [-2.1504, 16.2668, -1.3566], [-9.7842, 16.2675, -1.2924], [-8.1798, 6.1005, 1.3009], [-0.0003, 8.1312, 0.0002], [-9.8321, 8.1313, 1.3622], [-6.0214, 8.1312, 4.2704], [-1.771, 8.131, 4.3343], [-2.1809, 8.1312, 1.2455], [-5.9873, 2.0389, -0.0006], [-5.9088, 12.2231, -4.2641], [-2.144, 12.1958, -1.3511], [-9.7818, 12.1954, -1.2813], [-10.2545, 12.2187, -4.3146], [0.0001, 4.0668, -0.0001], [-9.8307, 4.0664, 1.3499], [-8.1334, 14.2032, -1.3596], [-3.7876, 14.2076, -1.3095], [-2.1927, 4.067, 1.2806], [-0.0002, -0.0034, 0.0002], [-11.8921, 10.1595, -4.2667], [-8.1336, 10.169, -1.3277], [-3.7951, 10.1622, -1.3009], [-4.2587, 10.1586, -4.331]]}}, {"defect": "Al on Cu's site", "stoichiometric": {"effective formation energy, eV": {"r²SCAN": 0.57, "PBEsol": 0.57, "RPBE": 0.51}, "log10 of its share of the sites at 400 °C": {"r²SCAN": -4.5, "PBEsol": -4.5, "RPBE": -4.0}}, "0.2 at.% more Al": {"effective formation energy, eV": {"r²SCAN": 0.05, "PBEsol": -0.02, "RPBE": -0.01}, "log10 of its share of the sites at 400 °C": {"r²SCAN": -3.3, "PBEsol": -3.3, "RPBE": -3.4}}, "0.2 at.% more Cu": {"effective formation energy, eV": {"r²SCAN": 1.01, "PBEsol": 0.98, "RPBE": 0.86}, "log10 of its share of the sites at 400 °C": {"r²SCAN": -5.5, "PBEsol": -5.5, "RPBE": -4.6}}, "r²SCAN relaxation volume": 5.6, "in r²SCAN": {"parts": [{"part": "Al on Cu's site", "site's multiplicity and symmetry": "4, m", "neighbours": {"Cu": "1 at 2.49, 1 at 2.54, 2 at 2.56", "Al": "3 at 2.62, 2 at 2.67, 1 at 2.74, 1 at 2.76"}, "Bader charge": 0.82, "Bader volume": 11.0}]}}, {"defect": "Al on Cu's site", "stoichiometric": {"effective formation energy, eV": {"r²SCAN": 0.7, "PBEsol": 0.7, "RPBE": 0.6}, "log10 of its share of the sites at 400 °C": {"r²SCAN": -5.3, "PBEsol": -5.4, "RPBE": -4.6}}, "0.2 at.% more Al": {"effective formation energy, eV": {"r²SCAN": 0.18, "PBEsol": 0.11, "RPBE": 0.09}, "log10 of its share of the sites at 400 °C": {"r²SCAN": -4.2, "PBEsol": -4.2, "RPBE": -4.0}}, "0.2 at.% more Cu": {"effective formation energy, eV": {"r²SCAN": 1.14, "PBEsol": 1.11, "RPBE": 0.96}, "log10 of its share of the sites at 400 °C": {"r²SCAN": -6.4, "PBEsol": -6.3, "RPBE": -5.2}}, "r²SCAN relaxation volume": 6.3, "in r²SCAN": {"parts": [{"part": "Al on Cu's site", "site's multiplicity and symmetry": "4, m", "neighbours": {"Cu": "1 at 2.46, 3 at 2.56", "Al": "1 at 2.52, 1 at 2.56, 2 at 2.63, 2 at 2.78, 1 at 2.82"}}]}}, {"defect": "Cu on Al's site", "stoichiometric": {"effective formation energy, eV": {"r²SCAN": 0.42, "PBEsol": 0.4, "RPBE": 0.34}, "log10 of its share of the sites at 400 °C": {"r²SCAN": -3.8, "PBEsol": -3.6, "RPBE": -3.2}}, "0.2 at.% more Al": {"effective formation energy, eV": {"r²SCAN": 0.94, "PBEsol": 0.99, "RPBE": 0.86}, "log10 of its share of the sites at 400 °C": {"r²SCAN": -5.0, "PBEsol": -4.9, "RPBE": -3.9}}, "0.2 at.% more Cu": {"effective formation energy, eV": {"r²SCAN": -0.02, "PBEsol": -0.01, "RPBE": -0.01}, "log10 of its share of the sites at 400 °C": {"r²SCAN": -2.8, "PBEsol": -2.7, "RPBE": -2.7}}, "r²SCAN relaxation volume": -3.2, "in r²SCAN": {"parts": [{"part": "Cu on Al's site", "site's multiplicity and symmetry": "2, 2/m", "neighbours": {"Cu": "2 at 2.40, 4 at 2.57", "Al": "6 at 2.77"}, "Bader charge": -0.34, "Bader volume": 14.1}]}, "structure": {"elements, in order": "Al49Cu51", "positions": [[-8.0047, 8.1312, -3.0492], [-12.0249, 8.1313, -2.5742], [-7.4277, 8.1312, -0.0281], [-10.5351, 18.2952, 0.0277], [-1.96, 14.236, 2.8113], [-5.9178, 14.2535, 2.5987], [-9.9774, 14.2534, 3.0235], [-7.4348, 4.0665, -0.0285], [-10.5277, 14.2304, 0.0279], [-10.0148, 6.1021, -2.8117], [-2.0611, 6.1902, -3.0415], [-5.9931, 6.1903, -2.5814], [-1.4465, 6.0987, -0.025], [-4.5409, 16.2628, 0.0251], [-1.9601, 10.1628, 2.8113], [-5.932, 10.1671, 2.5919], [-9.9632, 10.1672, 3.0301], [-5.3688, 10.1651, 5.601], [-10.5265, 10.1651, 0.0212], [-7.9476, 12.2037, 2.8111], [0.0571, 12.2019, 2.5973], [-3.9772, 12.202, 3.0252], [-1.4522, 2.0301, -0.0186], [-4.5351, 12.194, 0.0183], [-1.9602, 6.0997, 2.8114], [-5.932, 6.0953, 2.5921], [-9.9633, 6.0952, 3.0303], [-7.436, 16.2613, -0.0217], [-10.5265, 6.0973, 0.0212], [-7.9477, 8.1312, 2.8112], [0.0649, 8.1313, 2.6098], [-3.9852, 8.1313, 3.013], [-1.4689, 18.2952, 0.0896], [-4.5186, 8.1312, -0.0899], [-4.0274, 12.1903, -2.8115], [-7.9851, 12.1729, -3.0242], [-12.0446, 12.173, -2.5994], [-7.4347, 12.196, -0.0285], [-10.5277, 2.032, 0.0279], [-10.0149, 14.2227, -2.8117], [-2.0103, 14.2244, -3.0255], [-6.0445, 14.2243, -2.5976], [-1.4524, 14.2323, -0.0186], [-4.5351, 4.0684, 0.0184], [-10.0148, 10.1603, -2.8117], [-2.0613, 10.0724, -3.0415], [-5.9934, 10.0721, -2.5815], [-1.4466, 10.1636, -0.0252], [-6.6081, 10.1637, -5.5978], [-5.9904, 18.2952, -0.009], [-5.9081, 8.1312, -4.2997], [-2.1465, 8.131, -1.3233], [-9.7672, 8.1312, -1.275], [-10.2627, 8.1312, -4.3483], [-5.9877, 14.2264, 0.0004], [-3.8396, 14.2285, 1.342], [-2.1479, 4.0646, -1.3422], [-9.778, 4.0667, -1.2831], [-8.1846, 14.2307, 1.2825], [-0.0038, 16.265, -0.0018], [-9.8444, 16.2639, 1.3609], [-8.1176, 6.0999, -1.3618], [-3.7739, 6.0816, -1.2825], [-2.2129, 16.2456, 1.2826], [-5.9837, 10.1612, 0.0016], [-3.8426, 10.1512, 1.3373], [-0.0776, 10.1513, 4.2853], [-7.712, 10.1648, 4.3456], [-8.1832, 10.1648, 1.2765], [0.0003, 12.1999, -0.0006], [-9.829, 12.196, 1.3492], [-6.0661, 12.196, 4.2728], [-1.7256, 12.1917, 4.3349], [-2.1945, 12.1916, 1.2877], [-5.9838, 6.1011, 0.0018], [-3.8427, 6.1112, 1.3373], [-2.145, 16.2752, -1.3373], [-9.7795, 16.2616, -1.2771], [-8.1833, 6.0976, 1.2766], [0.0029, 8.1312, 0.009], [-9.8284, 8.1312, 1.3496], [-6.067, 8.1312, 4.2727], [-1.7232, 8.1312, 4.3341], [-2.1971, 8.1312, 1.2888], [-5.9877, 2.036, 0.0003], [-5.9068, 12.1979, -4.2808], [-2.1479, 12.1978, -1.3423], [-9.7779, 12.1957, -1.2831], [-10.2517, 12.1957, -4.3403], [0.0003, 4.0625, -0.0005], [-9.8291, 4.0664, 1.3493], [-8.1334, 14.2304, -1.3499], [-3.793, 14.2348, -1.2879], [-2.1946, 4.0708, 1.2877], [-0.0037, -0.0026, -0.0019], [-11.9119, 10.1625, -4.2618], [-8.1177, 10.1626, -1.3616], [-3.7745, 10.1809, -1.2828], [-4.2804, 10.1809, -4.3404], [-4.0271, 8.1313, -2.8117]]}}, {"defect": "Cu on Al's site", "stoichiometric": {"effective formation energy, eV": {"r²SCAN": 0.77, "PBEsol": 0.76, "RPBE": 0.63}, "log10 of its share of the sites at 400 °C": {"r²SCAN": -5.9, "PBEsol": -5.8, "RPBE": -4.8}}, "0.2 at.% more Al": {"effective formation energy, eV": {"r²SCAN": 1.3, "PBEsol": 1.35, "RPBE": 1.14}, "log10 of its share of the sites at 400 °C": {"r²SCAN": -7.1, "PBEsol": -7.0, "RPBE": -5.4}}, "0.2 at.% more Cu": {"effective formation energy, eV": {"r²SCAN": 0.34, "PBEsol": 0.35, "RPBE": 0.28}, "log10 of its share of the sites at 400 °C": {"r²SCAN": -4.9, "PBEsol": -4.9, "RPBE": -4.3}}, "r²SCAN relaxation volume": -3.0, "in r²SCAN": {"parts": [{"part": "Cu on Al's site", "site's multiplicity and symmetry": "4, m", "neighbours": {"Cu": "1 at 2.46, 1 at 2.49, 1 at 2.66, 2 at 2.67, 1 at 2.69", "Al": "2 at 2.71, 2 at 2.74, 1 at 2.89"}, "Bader charge": -0.25, "Bader volume": 14.8}]}}, {"defect": "Cu on Al's site", "stoichiometric": {"effective formation energy, eV": {"r²SCAN": 0.99, "PBEsol": 0.98, "RPBE": 0.82}, "log10 of its share of the sites at 400 °C": {"r²SCAN": -7.6, "PBEsol": -7.5, "RPBE": -6.3}}, "0.2 at.% more Al": {"effective formation energy, eV": {"r²SCAN": 1.51, "PBEsol": 1.57, "RPBE": 1.34}, "log10 of its share of the sites at 400 °C": {"r²SCAN": -8.7, "PBEsol": -8.7, "RPBE": -6.9}}, "0.2 at.% more Cu": {"effective formation energy, eV": {"r²SCAN": 0.55, "PBEsol": 0.57, "RPBE": 0.47}, "log10 of its share of the sites at 400 °C": {"r²SCAN": -6.5, "PBEsol": -6.6, "RPBE": -5.8}}, "r²SCAN relaxation volume": -2.6, "in r²SCAN": {"parts": [{"part": "Cu on Al's site", "site's multiplicity and symmetry": "4, m", "neighbours": {"Cu": "4 at 2.51, 2 at 2.54, 1 at 2.68, 1 at 2.73", "Al": "1 at 2.69, 1 at 2.79, 1 at 3.03"}, "Bader charge": -0.1, "Bader volume": 13.6}]}}, {"defect": "Al on Cu's site and Cu interstitial, which the Al interstitial can turn into", "stoichiometric": {"effective formation energy, eV": {"r²SCAN": 0.89, "PBEsol": 0.95, "RPBE": 0.82}, "log10 of its share of the sites at 400 °C": {"r²SCAN": -5.9, "PBEsol": -6.4, "RPBE": -5.4}}, "0.2 at.% more Al": {"effective formation energy, eV": {"r²SCAN": 0.63, "PBEsol": 0.66, "RPBE": 0.56}, "log10 of its share of the sites at 400 °C": {"r²SCAN": -5.3, "PBEsol": -5.7, "RPBE": -5.0}}, "0.2 at.% more Cu": {"effective formation energy, eV": {"r²SCAN": 1.11, "PBEsol": 1.16, "RPBE": 1.0}, "log10 of its share of the sites at 400 °C": {"r²SCAN": -6.4, "PBEsol": -6.8, "RPBE": -5.6}}, "r²SCAN relaxation volume": 14.5, "in r²SCAN": {"parts": [{"part": "Al on Cu's site", "site's multiplicity and symmetry": "2, 2/m", "neighbours": {"Cu": "4 at 2.49 to 2.52, 1 at 2.54", "Al": "2 at 2.62, 1 at 2.68, 1 at 2.69, 1 at 2.72, 1 at 2.82"}}, {"part": "Cu interstitial", "neighbours": {"Al": "1 at 2.38, 1 at 2.43, 2 at 2.47, 2 at 2.50, 1 at 2.52", "Cu": "1 at 2.57, 1 at 2.68, 1 at 2.80, 1 at 2.92, 1 at 3.03"}}], "the parts' distances from each other, from an antisite's lattice site": [2.54]}, "structure": {"elements, in order": "Al51Cu50", "positions": [[-4.0237, 8.128, -2.818], [-7.9764, 7.9901, -2.8409], [-12.0321, 8.1202, -2.5942], [-7.4371, 8.1248, 0.0022], [-10.5118, 18.3018, 0.0295], [-1.9413, 14.2445, 2.7876], [-5.9329, 14.2283, 2.5967], [-9.969, 14.2347, 3.0278], [-7.4114, 4.0425, 0.0182], [-10.5403, 14.2399, 0.035], [-10.0273, 6.0945, -2.7872], [-2.0104, 6.1008, -3.0254], [-6.0334, 6.0656, -2.5867], [-1.445, 6.0945, -0.0316], [-4.4719, 16.2045, 0.0292], [-1.942, 10.1605, 2.7612], [-5.9229, 10.1908, 2.5894], [-9.9656, 10.1578, 2.9904], [-5.631, 10.2375, 5.5501], [-10.5236, 10.1657, 0.0439], [-7.9618, 12.2094, 2.8123], [0.0756, 12.2042, 2.5734], [-3.9709, 12.1903, 3.0169], [-1.464, 2.0246, -0.0336], [-4.5467, 12.1995, 0.0129], [-1.9671, 6.0972, 2.798], [-5.9236, 6.0768, 2.5998], [-9.9719, 6.1091, 3.0253], [-7.4881, 16.2101, 0.0138], [-10.5419, 6.0904, 0.0413], [-7.9454, 8.1168, 2.8134], [0.0614, 8.1195, 2.5813], [-4.0044, 8.1392, 2.8716], [-1.4671, 18.3052, -0.0338], [-4.5482, 8.1233, -0.0103], [-4.0086, 12.2026, -2.8221], [-8.0097, 12.3409, -2.9769], [-12.0473, 12.2077, -2.5913], [-7.4386, 12.195, -0.0227], [-10.5185, 2.0276, 0.0251], [-10.0517, 14.2453, -2.7811], [-2.0152, 14.247, -3.0311], [-6.0282, 14.2352, -2.5891], [-1.4463, 14.2367, -0.0286], [-4.544, 4.0475, 0.018], [-10.0874, 10.1639, -2.748], [-2.0003, 10.1589, -3.0121], [-5.9621, 10.1952, -2.5185], [-1.4288, 10.1668, -0.0446], [-6.2967, 10.2361, -5.7464], [-5.9774, 18.3522, -0.0333], [-5.9575, 8.1504, -4.2563], [-2.1429, 8.1266, -1.3533], [-9.8083, 8.1228, -1.234], [-10.2118, 8.125, -4.3238], [-5.9862, 14.2324, 0.0082], [-3.8419, 14.2127, 1.3592], [-2.1433, 4.0712, -1.352], [-9.7798, 4.0617, -1.2718], [-8.1896, 14.2176, 1.2959], [-0.003, 16.2789, -0.0052], [-9.8378, 16.2623, 1.3593], [-8.1342, 6.0502, -1.3079], [-3.7956, 6.0954, -1.2916], [-2.1861, 16.2689, 1.2852], [-5.9941, 10.1651, 0.0031], [-3.8429, 10.1693, 1.3212], [-0.0349, 10.1604, 4.2159], [-7.7678, 10.1598, 4.2741], [-8.1699, 10.1617, 1.305], [-0.0019, 12.2009, 0.0011], [-9.8227, 12.2021, 1.3383], [-6.0622, 12.2395, 4.2449], [-1.7153, 12.249, 4.2695], [-2.193, 12.2005, 1.2781], [-5.9852, 6.0812, 0.0099], [-3.8421, 6.0838, 1.3291], [-2.1525, 16.2672, -1.3548], [-9.777, 16.2741, -1.2789], [-8.182, 6.0912, 1.2932], [-0.0028, 8.1263, 0.0042], [-9.8248, 8.126, 1.3529], [-6.0163, 8.124, 4.2576], [-1.768, 8.1129, 4.2952], [-2.1798, 8.1307, 1.2483], [-5.9818, 1.9652, -0.0031], [-5.9185, 12.2013, -4.2508], [-2.1459, 12.2032, -1.342], [-9.7952, 12.2066, -1.2666], [-10.2666, 12.2303, -4.3072], [-0.0043, 4.0575, -0.0048], [-9.8456, 4.0735, 1.3547], [-8.1353, 14.2399, -1.3409], [-3.7896, 14.2145, -1.2976], [-2.1915, 4.0671, 1.275], [0.0036, -0.0016, -0.0068], [-11.9203, 10.1622, -4.2616], [-8.1338, 10.1617, -1.3534], [-3.7656, 10.1626, -1.2685], [-4.2055, 10.1614, -4.307], [-5.8759, 20.2767, 1.5929]]}}, {"defect": "Al on Cu's site and Cu interstitial, which the Al interstitial can turn into", "stoichiometric": {"effective formation energy, eV": {"r²SCAN": 1.03, "PBEsol": 1.04, "RPBE": 0.92}, "log10 of its share of the sites at 400 °C": {"r²SCAN": -6.7, "PBEsol": -6.7, "RPBE": -5.9}}, "0.2 at.% more Al": {"effective formation energy, eV": {"r²SCAN": 0.77, "PBEsol": 0.74, "RPBE": 0.67}, "log10 of its share of the sites at 400 °C": {"r²SCAN": -6.1, "PBEsol": -6.1, "RPBE": -5.5}}, "0.2 at.% more Cu": {"effective formation energy, eV": {"r²SCAN": 1.25, "PBEsol": 1.24, "RPBE": 1.1}, "log10 of its share of the sites at 400 °C": {"r²SCAN": -7.2, "PBEsol": -7.2, "RPBE": -6.1}}, "r²SCAN relaxation volume": 12.9, "in r²SCAN": {"parts": [{"part": "Al on Cu's site", "site's multiplicity and symmetry": "4, m", "neighbours": {"Cu": "1 at 2.49, 1 at 2.55, 1 at 2.58, 1 at 2.62, 1 at 2.98", "Al": "2 at 2.63, 1 at 2.65, 2 at 2.68, 2 at 2.76"}, "Bader charge": 0.88, "Bader volume": 10.7}, {"part": "Cu interstitial", "neighbours": {"Al": "1 at 2.39, 3 at 2.44, 1 at 2.49, 1 at 2.51, 1 at 2.98", "Cu": "1 at 2.57, 2 at 2.62, 1 at 2.91, 1 at 2.95, 1 at 3.02"}, "Bader charge": -1.66, "Bader volume": 17.8}], "the parts' distances from each other, from an antisite's lattice site": [3.01]}}, {"defect": "Al on Cu's site and Cu interstitial, which the Al interstitial can turn into", "stoichiometric": {"effective formation energy, eV": {"r²SCAN": 1.06, "PBEsol": 1.07, "RPBE": 0.92}, "log10 of its share of the sites at 400 °C": {"r²SCAN": -7.3, "PBEsol": -7.3, "RPBE": -6.2}}, "0.2 at.% more Al": {"effective formation energy, eV": {"r²SCAN": 0.8, "PBEsol": 0.77, "RPBE": 0.67}, "log10 of its share of the sites at 400 °C": {"r²SCAN": -6.7, "PBEsol": -6.7, "RPBE": -5.9}}, "0.2 at.% more Cu": {"effective formation energy, eV": {"r²SCAN": 1.28, "PBEsol": 1.27, "RPBE": 1.1}, "log10 of its share of the sites at 400 °C": {"r²SCAN": -7.8, "PBEsol": -7.8, "RPBE": -6.5}}, "r²SCAN relaxation volume": 13.7, "in r²SCAN": {"parts": [{"part": "Al on Cu's site", "site's multiplicity and symmetry": "4, m", "neighbours": {"Cu": "1 at 2.47, 2 at 2.58, 1 at 2.60, 1 at 2.62", "Al": "1 at 2.52, 1 at 2.60, 2 at 2.64, 1 at 2.83, 2 at 2.88"}}, {"part": "Cu interstitial", "neighbours": {"Al": "1 at 2.40, 3 at 2.45, 1 at 2.49, 1 at 2.51, 1 at 2.60", "Cu": "2 at 2.63, 2 at 2.87"}}], "the parts' distances from each other, from an antisite's lattice site": [2.56]}}, {"defect": "Al on Cu's site and Cu interstitial, which the Al interstitial can turn into", "stoichiometric": {"effective formation energy, eV": {"r²SCAN": 1.1, "PBEsol": 1.11, "RPBE": 0.97}, "log10 of its share of the sites at 400 °C": {"r²SCAN": -7.2, "PBEsol": -7.2, "RPBE": -6.2}}, "0.2 at.% more Al": {"effective formation energy, eV": {"r²SCAN": 0.84, "PBEsol": 0.81, "RPBE": 0.71}, "log10 of its share of the sites at 400 °C": {"r²SCAN": -6.6, "PBEsol": -6.6, "RPBE": -5.9}}, "0.2 at.% more Cu": {"effective formation energy, eV": {"r²SCAN": 1.32, "PBEsol": 1.31, "RPBE": 1.14}, "log10 of its share of the sites at 400 °C": {"r²SCAN": -7.7, "PBEsol": -7.7, "RPBE": -6.5}}, "r²SCAN relaxation volume": 13.6, "in r²SCAN": {"parts": [{"part": "Al on Cu's site", "site's multiplicity and symmetry": "4, m", "neighbours": {"Cu": "1 at 2.46, 1 at 2.55, 1 at 2.59, 1 at 2.63, 1 at 2.73", "Al": "1 at 2.52, 1 at 2.59, 1 at 2.65, 1 at 2.68, 1 at 2.81, 1 at 2.82, 1 at 2.84"}}, {"part": "Cu interstitial", "neighbours": {"Al": "1 at 2.37, 2 at 2.44, 1 at 2.46, 1 at 2.50, 1 at 2.53, 1 at 2.73", "Cu": "1 at 2.59, 2 at 2.64, 1 at 2.78"}}], "the parts' distances from each other, from an antisite's lattice site": [2.79]}}, {"defect": "Al interstitial", "stoichiometric": {"effective formation energy, eV": {"r²SCAN": 1.54, "PBEsol": 1.55, "RPBE": 1.34}, "log10 of its share of the sites at 400 °C": {"r²SCAN": -10.3, "PBEsol": -10.4, "RPBE": -8.8}}, "0.2 at.% more Al": {"effective formation energy, eV": {"r²SCAN": 1.28, "PBEsol": 1.26, "RPBE": 1.08}, "log10 of its share of the sites at 400 °C": {"r²SCAN": -9.7, "PBEsol": -9.8, "RPBE": -8.5}}, "0.2 at.% more Cu": {"effective formation energy, eV": {"r²SCAN": 1.76, "PBEsol": 1.76, "RPBE": 1.51}, "log10 of its share of the sites at 400 °C": {"r²SCAN": -10.8, "PBEsol": -10.8, "RPBE": -9.0}}, "r²SCAN relaxation volume": 14.1, "in r²SCAN": {"parts": [{"part": "Al interstitial", "neighbours": {"Al": "1 at 2.48, 3 at 2.56, 1 at 2.59, 1 at 2.62", "Cu": "2 at 2.54, 1 at 2.57, 2 at 2.81, 2 at 3.06"}}]}}, {"defect": "Cu interstitial", "stoichiometric": {"effective formation energy, eV": {"r²SCAN": 0.53, "PBEsol": 0.54, "RPBE": 0.48}, "log10 of its share of the sites at 400 °C": {"r²SCAN": -3.8, "PBEsol": -3.9, "RPBE": -3.4}}, "0.2 at.% more Al": {"effective formation energy, eV": {"r²SCAN": 0.79, "PBEsol": 0.84, "RPBE": 0.73}, "log10 of its share of the sites at 400 °C": {"r²SCAN": -4.3, "PBEsol": -4.5, "RPBE": -3.7}}, "0.2 at.% more Cu": {"effective formation energy, eV": {"r²SCAN": 0.31, "PBEsol": 0.34, "RPBE": 0.3}, "log10 of its share of the sites at 400 °C": {"r²SCAN": -3.2, "PBEsol": -3.4, "RPBE": -3.1}}, "r²SCAN relaxation volume": 8.0, "in r²SCAN": {"parts": [{"part": "Cu interstitial", "neighbours": {"Al": "1 at 2.36, 2 at 2.42, 2 at 2.46, 1 at 2.49", "Cu": "2 at 2.59, 1 at 2.62, 2 at 2.83"}, "Bader charge": -1.7, "Bader volume": 17.9}]}, "structure": {"elements, in order": "Al50Cu51", "positions": [[-8.0957, 8.1316, -3.1249], [-12.0329, 8.1314, -2.5983], [-7.617, 8.1312, 0.1792], [-10.546, 18.2952, 0.0401], [-1.9306, 14.2146, 2.7895], [-5.9507, 14.2133, 2.5817], [-9.9577, 14.2261, 3.0268], [-7.4347, 4.0816, -0.0346], [-10.5274, 14.2265, 0.0218], [-10.0182, 6.0962, -2.8106], [-2.0057, 6.0902, -3.0255], [-6.0369, 5.9242, -2.6506], [-1.4518, 6.1021, -0.0221], [-4.5376, 16.2564, 0.0252], [-1.9581, 10.1736, 2.8181], [-5.9376, 10.148, 2.5972], [-9.9775, 10.1757, 3.0427], [-5.36, 10.1702, 5.5995], [-10.5156, 10.1577, 0.0273], [-7.9525, 12.2062, 2.8219], [0.0576, 12.1924, 2.597], [-3.9772, 12.1927, 3.0277], [-1.4347, 2.041, -0.0341], [-4.5583, 12.1767, -0.0068], [-1.958, 6.0886, 2.8178], [-5.9378, 6.1139, 2.5964], [-9.9771, 6.0865, 3.0424], [-7.427, 16.256, -0.0235], [-10.5158, 6.1048, 0.0269], [-7.9885, 8.131, 2.8733], [0.0528, 8.1311, 2.6192], [-3.9767, 8.1309, 3.0353], [-1.4519, 18.295, -0.0311], [-4.4013, 8.131, 0.1047], [-3.9978, 12.2117, -2.8333], [-8.0178, 12.2132, -3.0411], [-12.0249, 12.2005, -2.5958], [-7.4345, 12.1804, -0.0344], [-10.5274, 2.0359, 0.022], [-10.0197, 14.2201, -2.8013], [-2.0095, 14.2341, -3.026], [-6.0444, 14.2337, -2.5954], [-1.4349, 14.2217, -0.0338], [-4.5583, 4.0857, -0.0073], [-10.0181, 10.1664, -2.8103], [-2.0056, 10.1724, -3.0251], [-6.0367, 10.3377, -2.6503], [-1.4513, 10.1605, -0.0216], [-6.6057, 10.17, -5.5974], [-3.9594, 8.1316, -2.8624], [-5.982, 18.295, -0.0136], [-5.9104, 8.1313, -4.261], [-2.1304, 8.1314, -1.3451], [-9.808, 8.1314, -1.2887], [-10.2863, 8.1312, -4.3746], [-5.9901, 14.2163, -0.0115], [-3.8433, 14.1925, 1.3325], [-2.1315, 4.0619, -1.353], [-9.7784, 4.0694, -1.2767], [-8.1844, 14.2277, 1.2759], [0.0025, 16.2568, -0.0007], [-9.8303, 16.2582, 1.346], [-8.1177, 6.1323, -1.3604], [-3.7837, 6.0941, -1.2875], [-2.1835, 16.2509, 1.2619], [-5.9929, 10.1183, 0.0015], [-3.8447, 10.1804, 1.3644], [-0.0834, 10.1679, 4.2795], [-7.7086, 10.1674, 4.3469], [-8.1954, 10.1976, 1.3247], [0.0045, 12.1873, 0.0042], [-9.8294, 12.2019, 1.3498], [-6.0656, 12.2029, 4.272], [-1.7193, 12.2037, 4.3468], [-2.2007, 12.1909, 1.2716], [-5.9933, 6.1439, 0.001], [-3.8447, 6.0816, 1.3642], [-2.1505, 16.2584, -1.3437], [-9.7754, 16.2587, -1.2759], [-8.1955, 6.0646, 1.3236], [-0.002, 8.1312, 0.0062], [-9.8618, 8.1311, 1.3862], [-6.0636, 8.131, 4.2793], [-1.7277, 8.1311, 4.3371], [-2.1622, 8.1313, 1.3194], [-5.9901, 2.0462, -0.0114], [-5.9103, 12.2338, -4.2902], [-2.1316, 12.2005, -1.3526], [-9.7783, 12.193, -1.2766], [-10.2517, 12.1986, -4.3468], [0.0045, 4.0755, 0.0039], [-9.8294, 4.0605, 1.3496], [-8.1327, 14.2232, -1.351], [-3.7864, 14.2224, -1.2761], [-2.2004, 4.0715, 1.2714], [0.0022, 0.0055, -0.0001], [-11.8976, 10.1683, -4.2764], [-8.1178, 10.1303, -1.3595], [-3.7833, 10.1684, -1.2867], [-4.2511, 10.1757, -4.3613], [-6.1291, 8.131, -1.6508]]}}], "run_times": ["r²SCAN relaxation of the crystal, and its stresses in each functional, in our DFT code (10 atoms): 344 s on 16 vCPUs (AMD EPYC).", "r²SCAN relaxation in our DFT code (100 atoms): 18 s on 16 vCPUs (AMD EPYC).", "r²SCAN single point, with a search for lower electronic states, in our DFT code (100 atoms): 215 s on 16 vCPUs (AMD EPYC).", "PBEsol single point, with a search for lower electronic states, in our DFT code, 19 runs (99 to 101 atoms): 12 to 20 s each on one H200.", "RPBE single point, with a search for lower electronic states, in our DFT code, 19 runs (99 to 101 atoms): 11 to 19 s each on one H200.", "r²SCAN vibrations in our DFT code, 8 runs (99 to 101 atoms): 30 to 662 s each on one H200.", "search for forms on a learned potential, 6 runs (99 to 101 atoms): 25 to 313 s each on 16 vCPUs (AMD EPYC).", "r²SCAN single points on proposed structures in our DFT code, 7 runs (99 to 101 atoms): 8 to 15 s each on one H200.", "r²SCAN relaxation in our DFT code, 18 runs (99 to 101 atoms): 7 to 14 s each on one H200.", "r²SCAN single point, with a search for lower electronic states, in our DFT code, 18 runs (99 to 101 atoms): 16 to 24 s each on one H200."]}